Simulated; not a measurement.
{"material": "Cmcm Y₃Ge₄(001) on Pna2₁ MgSiN₂(010)", "family": "metals on semiconductors and insulators", "design": {"substrate": "MgSiN2", "film": "Y3Ge4", "fit": 1}, "method": "One abrupt interface between two stoichiometric slabs in vacuum, at 0 K, with the film strained to the substrate. Indices are on the axes of each space group's standard setting. Each crystal was relaxed beforehand in r²SCAN+rVV10 in VASP. The learned potential PET-MAD ranked its faces and endings, and with D3 chose the arrangement, and but for magnetic metals and some other magnets set the film's thinning and inner displacements and each slab's far face, which DFT holds as they are. r²SCAN+rVV10 in our DFT code (PAW, 480 eV, dipole correction) relaxed up to 6 Å on each side of the interface, and the same atoms of each slab alone, for up to three pairs of endings. The values are those of the pair with the highest work of separation less the cost of its two cuts, which is the potential's less what the bare slabs gain in DFT. Band edges are those of the unstrained bulk crystals in HSE06, plus any spin–orbit shift from r²SCAN in VASP, lined up by the atoms' potentials in each slab's middle, and followed to the interface along any field there.", "check_against_measurements": {"summary": "The barriers were compared with published measurements on 249 pairs, whatever face was measured and with a pair's two barriers related by its measured gap, and were 0.45 eV off for electrons and 0.53 for holes (root mean square), with the largest misses on wide gaps. Their differences between two substrates under one metal beat predicting none, though for electrons only narrowly without the gaps of over 5 eV, but those between two metals on one substrate didn't: they were 0.44 eV off against 0.38, though 70% of those measured at 0.2 eV or more had the right sign. The works were compared with those of 62 pairs, mostly from liquid drops on ceramics or glass and then raised by 28% (the median by which the solid metals' calculated surface energies exceed their liquids' measured surface tensions), and were 0.76 J/m² too high on average, most of all on nitrides, SiC and diamond, and their differences were worse than predicting none (1.04 against 0.54 J/m²). The dipole is unchecked. Where two metals' barriers were calculated to differ by 0.65 eV or more, the measured difference was typically a third of that, so a ranking of metals is the calculation's, and may not hold in real contacts. The 25 electron barriers that were calculated at 0.6 eV or less, with 1.5 eV or more for holes, were 0.5 eV too low on average. About a fifth of the library was added after this comparison: most of its magnets, ordered alloys and semimetals, every crystal of over 24 atoms, and those with Pr, Nd or a noble gas. Eleven electron barriers with those metals, seven of them Cr's, were then 0.77 eV off, or 0.43 without Cr on BN, which was 2.2 eV too low. Three more were stopped unfinished.", "properties": {"electron barrier": {"bar": "missed, with an error in a change of substrate of 0.63 eV, against a bar of 0.40 and 1.31 for predicting no change", "least_change_taken_as_resolved": "0.65 eV"}, "hole barrier": {"bar": "missed, with an error in a change of substrate of 0.80 eV, against a bar of 0.40 and 1.71 for predicting no change", "least_change_taken_as_resolved": "0.8 eV"}}, "failed": {"a barrier's change between two metals on one substrate": "an error of 0.44 eV, against a bar of 0.40 and 0.38 for predicting no change", "work of separation": "an error in a change of 1.04 J/m², against a bar of 0.45 and 0.54 for predicting no change"}}, "known_limit": "Against measurements of liquid metals on crystals with a gap, this method's works of separation did worse than predicting no change. They are those of ideal, clean faces, and can be many times the measured ones, above all on diamond, SiC and nitrides.", "warnings": ["Nothing tests how far the two crystals would react in time, or whether this interface could be grown. Other faces, endings or oxygen contents can give very different values."], "substrate": {"formula": "MgSiN2", "space_group": "Pna2_1", "lattice_lengths_A": [5.261, 6.445, 4.974], "face": "(010)", "cells_in_the_ending": 1, "outer_planes_before_relaxing": "MgSiN, N at 0.4 Å, MgSiN at 1.7 Å, N at 2.0 Å", "on_the_relaxed_bare_face": "each element's outermost atom lies at a depth of 0.0 Å for N, 0.2 Å for Mg and 0.5 Å for Si", "hse06_gap_eV": 5.59, "r2scan_rvv10_gap_without_spin_orbit_coupling_eV": 4.77, "spin_orbit_coupling_included": false, "bare_ionisation_energy_eV": 6.5, "bare_electron_affinity_eV": 0.91}, "film": {"formula": "Y3Ge4", "space_group": "Cmcm", "lattice_lengths_A": [4.066, 10.633, 14.208], "face": "(001)", "cells_in_the_ending": 1, "outer_planes_before_relaxing": "YGe, YGe at 2.2 Å", "on_the_relaxed_bare_face": "each element's outermost atom lies at a depth of 0.0 Å for Y and 0.0 Å for Ge", "note": "The lattice lengths are the unstrained crystal's, and the bare levels the strained film's.", "bare_work_function_eV": 2.87}, "fit": "5 cells of Y₃Ge₄(001) on 4 of MgSiN₂(010), with [010] along [100], in 104.7 Å² and 262 atoms; the film is strained by −1.1% and −2.1% in the plane and +1.3% along its normal", "values": {"electron_barrier_eV": 3.03, "hole_barrier_eV": 2.56, "work_of_separation_J_per_m2": 1.59, "shortest_distance_across_A": 2.18, "interface_dipole_eV": -1.07}, "standard_errors": {}, "definitions": {"electron_barrier_eV": "The substrate's conduction edge less the Fermi level.", "hole_barrier_eV": "The Fermi level less the substrate's valence edge.", "work_of_separation_J_per_m2": "The energy to part the interface into two relaxed slabs, with the film still strained.", "shortest_distance_across_A": "The shortest distance between an atom of the substrate and one of the film.", "interface_dipole_eV": "How far joining raises the film's levels against the substrate's, from where a common vacuum level puts them."}, "search": ["the learned potential PET-MAD, with D3's dispersion, relaxed 96 placings of 6 pairs of endings, and has a work of separation of 1.69 J/m² for this one", "MgSiN₂ ends, before relaxing and in one cell of its face, in MgSiN, N at 0.4 Å, MgSiN at 1.7 Å, N at 2.0 Å", "Y₃Ge₄ ends, before relaxing and in one cell of its face, in YGe, YGe at 2.2 Å"], "other_endings": ["in the same DFT with MgSiN₂ ending in another arrangement of the same planes, which ranks 0.13 J/m² behind: electron barrier 2.28 eV, hole barrier 3.31 eV, dipole −0.34 eV and work of separation 1.28 J/m², with a bare ionisation energy of 6.52 eV for MgSiN₂ and Ge–N nearest across (its joined cell's furthest atom, of Ge, moved 1.70 Å; less sure, for a rearranged joined cell)", "in the same DFT with Y₃Ge₄ ending in YGe, Ge at 1.5 Å, YGe at 3.0 Å, which ranks 0.22 J/m² behind: electron barrier 2.78 eV, hole barrier 2.81 eV, dipole +0.37 eV and work of separation 1.44 J/m², with a bare work function of 4.06 eV for Y₃Ge₄ and Ge–N nearest across (its joined cell's furthest atom, of Ge, moved 0.92 Å)"], "bonding": "shortest distance across 2.18 Å (Y–N, the film's atom first); contacts within 1.17 times their covalent radii and 0.7 Å of both atoms' shortest: Y–N 3.8 per nm² at 2.18–2.29 Å, Y–Si 1.9 per nm² at 2.76–2.96 Å, Ge–Mg 2.9 per nm² at 2.80–2.88 Å", "structure": {"cell_A": [[0.0, 10.522, 0.0], [-9.948, -5.261, 0.0], [0.0, 0.0, 46.08]], "symbols": "N Mg Si N N Si Mg N N Mg Si N N Si Mg N N Mg Si N N Si Mg N N Mg Si N N Si Mg N N Mg Si N N Si Mg N N Mg Si N N Si Mg N N Mg Si N N Si Mg N N Mg Si N N Si Mg N N Mg Si N N Si Mg N N Mg Si N N Si Mg N N Mg Si N N Si Mg N N Mg Si N N Si Mg N N Mg Si N N Si Mg N N Mg Si N N Si Mg N N Mg Si N N Si Mg N N Mg Si N N Si Mg N N Mg Si N N Si Mg N N Mg Si N N Si Mg N N Mg Si N N Si Mg N N Mg Si N N Si Mg N N Mg Si N N Si Mg N N Mg Si N N Si Mg N N Mg Si N N Si Mg N N Mg Si N N Si Mg N Ge Y Ge Y Ge Ge Y Ge Y Ge Y Ge Ge Y Ge Y Ge Y Ge Ge Y Ge Y Ge Y Ge Ge Y Ge Y Ge Y Ge Ge Y Ge Y Ge Y Ge Ge Y Ge Y Ge Y Ge Ge Y Ge Y Ge Y Ge Ge Y Ge Y Ge Y Ge Ge Y Ge Y Ge Y Ge Ge Y", "substrate_atoms": 192, "positions_from_the_learned_potential_A": [[-4.31, 2.89, 6.51], [-0.05, 4.76, 6.66], [-2.77, 3.14, 6.99], [-2.06, 4.68, 6.93], [-2.09, 2.05, 8.11], [-2.56, 0.37, 8.3], [-0.03, 2.17, 8.28], [-4.28, 0.26, 8.48], [-1.8, 5.02, 9.73], [-2.49, 3.08, 9.93], [-0.07, 4.89, 9.91], [-4.6, 3.2, 10.11], [-4.59, 0.58, 11.33], [-0.06, 2.26, 11.52], [-2.49, 0.44, 11.54], [-1.79, 2.37, 11.72], [-4.28, 2.89, 12.95], [-0.0, 4.82, 13.13], [-2.55, 3.0, 13.14], [-2.1, 4.69, 13.33], [-2.1, 2.06, 14.55], [-2.55, 0.37, 14.75], [-0.0, 2.19, 14.76], [-4.28, 0.26, 14.94], [-1.79, 5.0, 16.17], [-2.49, 3.07, 16.35], [-0.06, 4.89, 16.36], [-4.59, 3.2, 16.56], [-4.59, 0.57, 17.78], [-0.06, 2.26, 17.97], [-2.49, 0.44, 17.99], [-1.79, 2.37, 18.16], [-4.28, 2.89, 19.4], [-0.01, 4.81, 19.54], [-2.55, 3.0, 19.59], [-2.11, 4.68, 19.79], [-2.11, 2.04, 21.01], [-2.57, 0.35, 21.19], [-0.0, 2.16, 21.15], [-4.31, 0.23, 21.35], [-1.82, 5.02, 22.64], [-2.48, 3.08, 22.79], [-0.08, 4.91, 22.77], [-4.55, 3.24, 22.93], [-4.43, 0.61, 24.1], [-0.16, 2.14, 24.12], [-2.43, 0.45, 24.52], [-1.73, 2.42, 24.64], [-4.31, 8.15, 6.51], [-0.05, 10.02, 6.66], [-2.77, 8.4, 6.99], [-2.06, -0.58, 6.93], [-2.09, 7.31, 8.11], [-2.56, 5.63, 8.3], [-0.03, 7.44, 8.28], [-4.28, 5.52, 8.48], [-1.8, -0.24, 9.73], [-2.49, 8.34, 9.93], [-0.07, 10.15, 9.91], [-4.6, -2.06, 10.11], [-4.59, 5.84, 11.33], [-0.06, 7.52, 11.52], [-2.49, 5.7, 11.54], [-1.79, 7.63, 11.72], [-4.28, 8.15, 12.95], [-0.0, 10.08, 13.13], [-2.55, 8.26, 13.14], [-2.1, -0.57, 13.33], [-2.1, 7.32, 14.55], [-2.55, 5.63, 14.75], [-0.0, 7.45, 14.76], [-4.28, 5.52, 14.94], [-1.79, -0.26, 16.17], [-2.49, 8.33, 16.35], [-0.06, 10.15, 16.36], [-4.59, -2.06, 16.56], [-4.59, 5.83, 17.78], [-0.06, 7.52, 17.97], [-2.49, 5.7, 17.99], [-1.79, 7.63, 18.16], [-4.28, 8.15, 19.4], [-0.02, 10.06, 19.54], [-2.56, 8.26, 19.59], [-2.11, -0.58, 19.78], [-2.13, 7.32, 21.02], [-2.57, 5.63, 21.19], [-0.03, 7.43, 21.17], [-4.3, 5.52, 21.34], [-1.82, -0.27, 22.64], [-2.54, 8.31, 22.87], [-0.1, 10.14, 22.76], [-4.65, -2.04, 23.02], [-4.59, 5.86, 24.14], [-0.2, 7.43, 24.27], [-2.54, 5.66, 24.53], [-1.83, 7.65, 24.8], [-9.28, -2.37, 6.51], [-5.02, -0.5, 6.66], [-7.74, -2.12, 6.99], [-7.04, -0.58, 6.93], [-7.06, -3.21, 8.11], [-7.53, 5.63, 8.3], [-5.01, 7.44, 8.28], [-9.26, 5.52, 8.48], [-6.77, -0.24, 9.73], [-7.46, -2.18, 9.93], [-5.04, -0.37, 9.91], [-9.57, -2.06, 10.11], [-9.57, -4.69, 11.33], [-5.04, 7.52, 11.52], [-7.46, 5.7, 11.54], [-6.77, -2.89, 11.72], [-9.25, -2.37, 12.95], [-4.98, -0.44, 13.13], [-7.53, -2.26, 13.14], [-7.08, -0.57, 13.33], [-7.08, -3.2, 14.55], [-7.53, 5.63, 14.75], [-4.98, 7.45, 14.76], [-9.25, 5.52, 14.94], [-6.77, -0.26, 16.17], [-7.46, -2.19, 16.35], [-5.04, -0.37, 16.36], [-9.57, -2.06, 16.56], [-9.57, -4.69, 17.78], [-5.04, 7.52, 17.97], [-7.46, 5.7, 17.99], [-6.77, -2.89, 18.16], [-9.25, -2.37, 19.4], [-4.99, -0.46, 19.54], [-7.52, -2.26, 19.59], [-7.07, -0.58, 19.81], [-7.1, -3.21, 21.01], [-7.54, 5.61, 21.19], [-4.99, 7.45, 21.19], [-9.28, 5.49, 21.35], [-6.78, -0.19, 22.7], [-7.46, -2.15, 22.81], [-5.05, -0.36, 22.8], [-9.55, -2.04, 22.95], [-9.55, -4.69, 24.13], [-5.2, 7.44, 24.33], [-7.51, 5.63, 24.47], [-6.88, -2.94, 24.6], [-9.28, 2.89, 6.51], [-5.02, 4.76, 6.66], [-7.74, 3.14, 6.99], [-7.04, 4.68, 6.93], [-7.06, 2.05, 8.11], [-7.53, 0.37, 8.3], [-5.01, 2.17, 8.28], [-9.26, 0.26, 8.48], [-6.77, 5.02, 9.73], [-7.46, 3.08, 9.93], [-5.04, 4.89, 9.91], [-9.57, 3.2, 10.11], [-9.57, 0.58, 11.33], [-5.04, 2.26, 11.52], [-7.46, 0.44, 11.54], [-6.77, 2.37, 11.72], [-9.25, 2.89, 12.95], [-4.98, 4.82, 13.13], [-7.53, 3.0, 13.14], [-7.08, 4.69, 13.33], [-7.08, 2.06, 14.55], [-7.53, 0.37, 14.75], [-4.98, 2.19, 14.76], [-9.25, 0.26, 14.94], [-6.77, 5.0, 16.17], [-7.46, 3.07, 16.35], [-5.04, 4.89, 16.36], [-9.57, 3.2, 16.56], [-9.57, 0.57, 17.78], [-5.04, 2.26, 17.97], [-7.46, 0.44, 17.99], [-6.77, 2.37, 18.16], [-9.25, 2.89, 19.4], [-4.99, 4.82, 19.54], [-7.53, 3.0, 19.59], [-7.08, 4.68, 19.78], [-7.09, 2.06, 21.02], [-7.53, 0.38, 21.22], [-4.99, 2.17, 21.13], [-9.27, 0.24, 21.34], [-6.8, 4.96, 22.62], [-7.52, 3.04, 22.85], [-5.07, 4.92, 22.77], [-9.62, 3.2, 22.98], [-9.53, 0.61, 24.11], [-5.12, 2.11, 24.03], [-7.53, 0.51, 24.69], [-6.6, 2.44, 24.73], [-7.58, 1.77, 39.57], [-5.59, -0.52, 38.47], [-3.61, 7.73, 38.21], [-5.59, 6.96, 36.18], [-3.6, -1.14, 36.26], [-3.6, 7.72, 34.2], [-5.59, -0.58, 34.01], [-7.58, 1.22, 32.63], [-3.6, 8.25, 31.24], [-5.64, -0.05, 31.06], [-3.66, 0.69, 29.08], [-5.54, -1.68, 28.98], [-5.45, -0.12, 26.96], [-3.32, 8.18, 26.55], [-5.59, 7.04, 39.57], [-3.6, 4.74, 38.47], [-1.62, 2.47, 38.21], [-3.6, 1.7, 36.18], [-1.61, 4.12, 36.26], [-1.61, 2.46, 34.2], [-3.6, 4.68, 34.01], [-5.59, 6.48, 32.63], [-1.6, 3.0, 31.26], [-3.55, 5.21, 31.06], [-1.56, 5.9, 28.93], [-3.61, 3.57, 29.03], [-3.71, 5.08, 27.02], [-1.67, 2.96, 26.8], [-3.6, 1.77, 39.57], [-1.61, -0.52, 38.47], [-9.58, 2.47, 38.21], [-1.62, 6.96, 36.18], [-9.57, 4.12, 36.26], [-9.57, 2.46, 34.2], [-1.61, -0.58, 34.01], [-3.6, 1.22, 32.63], [-9.59, 2.98, 31.24], [-1.64, -0.06, 31.09], [-9.6, -4.55, 29.12], [-1.67, 8.79, 28.96], [-1.65, 0.04, 27.16], [-9.62, 3.25, 26.79], [-1.61, 7.04, 39.57], [-9.57, -0.52, 38.47], [-7.59, -2.79, 38.21], [-9.57, -3.56, 36.18], [-7.58, -1.14, 36.26], [-7.58, -2.8, 34.2], [-9.57, -0.58, 34.01], [-1.61, 6.48, 32.63], [-7.58, -2.27, 31.25], [-9.56, -0.04, 31.03], [-7.59, 0.63, 28.91], [-9.52, -1.68, 28.99], [-9.54, -0.23, 26.82], [-7.36, -2.35, 26.68], [-9.57, -3.49, 39.57], [-7.58, 4.74, 38.47], [-5.6, 2.47, 38.21], [-7.58, 1.7, 36.18], [-5.59, 4.12, 36.26], [-5.59, 2.46, 34.2], [-7.58, 4.68, 34.01], [-9.57, -4.04, 32.63], [-5.6, 2.99, 31.25], [-7.58, 5.2, 31.09], [-5.55, 5.96, 29.08], [-7.62, 3.54, 29.02], [-7.59, 5.27, 27.2], [-5.79, 3.02, 26.81]], "relaxed_positions_A": [[-4.31, 2.89, 6.51], [-0.05, 4.76, 6.66], [-2.77, 3.14, 6.99], [-2.06, 4.68, 6.93], [-2.09, 2.05, 8.11], [-2.56, 0.37, 8.3], [-0.03, 2.17, 8.28], [-4.28, 0.26, 8.48], [-1.8, 5.02, 9.73], [-2.49, 3.08, 9.93], [-0.07, 4.89, 9.91], [-4.6, 3.2, 10.11], [-4.59, 0.58, 11.33], [-0.06, 2.26, 11.52], [-2.49, 0.44, 11.54], [-1.79, 2.37, 11.72], [-4.28, 2.89, 12.95], [-0.0, 4.82, 13.13], [-2.55, 3.0, 13.14], [-2.1, 4.69, 13.33], [-2.1, 2.06, 14.55], [-2.55, 0.37, 14.75], [-0.0, 2.19, 14.76], [-4.28, 0.26, 14.94], [-1.79, 5.0, 16.17], [-2.49, 3.07, 16.35], [-0.06, 4.89, 16.36], [-4.59, 3.2, 16.56], [-4.59, 0.57, 17.78], [-0.06, 2.26, 17.97], [-2.49, 0.44, 17.99], [-1.79, 2.37, 18.16], [-4.28, 2.89, 19.4], [-0.01, 4.81, 19.56], [-2.55, 3.0, 19.6], [-2.1, 4.69, 19.79], [-2.1, 2.05, 21.01], [-2.56, 0.36, 21.2], [0.01, 2.17, 21.16], [-4.3, 0.23, 21.35], [-1.82, 5.02, 22.65], [-2.47, 3.08, 22.82], [-0.08, 4.93, 22.79], [-4.54, 3.24, 22.93], [-4.4, 0.62, 24.1], [-0.14, 2.15, 24.13], [-2.39, 0.45, 24.54], [-1.7, 2.43, 24.68], [-4.31, 8.15, 6.51], [-0.05, 10.02, 6.66], [-2.77, 8.4, 6.99], [-2.06, -0.58, 6.93], [-2.09, 7.31, 8.11], [-2.56, 5.63, 8.3], [-0.03, 7.44, 8.28], [-4.28, 5.52, 8.48], [-1.8, -0.24, 9.73], [-2.49, 8.34, 9.93], [-0.07, 10.15, 9.91], [-4.6, -2.06, 10.11], [-4.59, 5.84, 11.33], [-0.06, 7.52, 11.52], [-2.49, 5.7, 11.54], [-1.79, 7.63, 11.72], [-4.28, 8.15, 12.95], [-0.0, 10.08, 13.13], [-2.55, 8.26, 13.14], [-2.1, -0.57, 13.33], [-2.1, 7.32, 14.55], [-2.55, 5.63, 14.75], [-0.0, 7.45, 14.76], [-4.28, 5.52, 14.94], [-1.79, -0.26, 16.17], [-2.49, 8.33, 16.35], [-0.06, 10.15, 16.36], [-4.59, -2.06, 16.56], [-4.59, 5.83, 17.78], [-0.06, 7.52, 17.97], [-2.49, 5.7, 17.99], [-1.79, 7.63, 18.16], [-4.28, 8.15, 19.4], [-0.01, 10.07, 19.55], [-2.56, 8.26, 19.6], [-2.1, -0.58, 19.79], [-2.13, 7.33, 21.03], [-2.58, 5.63, 21.2], [-0.03, 7.44, 21.2], [-4.31, 5.51, 21.35], [-1.81, -0.26, 22.65], [-2.52, 8.32, 22.91], [-0.08, 10.13, 22.78], [-4.65, -2.05, 23.02], [-4.62, 5.86, 24.14], [-0.13, 7.47, 24.39], [-2.57, 5.7, 24.51], [-1.84, 7.65, 24.84], [-9.28, -2.37, 6.51], [-5.02, -0.5, 6.66], [-7.74, -2.12, 6.99], [-7.04, -0.58, 6.93], [-7.06, -3.21, 8.11], [-7.53, 5.63, 8.3], [-5.01, 7.44, 8.28], [-9.26, 5.52, 8.48], [-6.77, -0.24, 9.73], [-7.46, -2.18, 9.93], [-5.04, -0.37, 9.91], [-9.57, -2.06, 10.11], [-9.57, -4.69, 11.33], [-5.04, 7.52, 11.52], [-7.46, 5.7, 11.54], [-6.77, -2.89, 11.72], [-9.25, -2.37, 12.95], [-4.98, -0.44, 13.13], [-7.53, -2.26, 13.14], [-7.08, -0.57, 13.33], [-7.08, -3.2, 14.55], [-7.53, 5.63, 14.75], [-4.98, 7.45, 14.76], [-9.25, 5.52, 14.94], [-6.77, -0.26, 16.17], [-7.46, -2.19, 16.35], [-5.04, -0.37, 16.36], [-9.57, -2.06, 16.56], [-9.57, -4.69, 17.78], [-5.04, 7.52, 17.97], [-7.46, 5.7, 17.99], [-6.77, -2.89, 18.16], [-9.25, -2.37, 19.4], [-4.98, -0.46, 19.55], [-7.52, -2.26, 19.6], [-7.07, -0.58, 19.82], [-7.09, -3.21, 21.02], [-7.54, 5.61, 21.2], [-4.98, 7.45, 21.21], [-9.27, 5.5, 21.35], [-6.77, -0.17, 22.71], [-7.43, -2.15, 22.83], [-5.03, -0.37, 22.81], [-9.54, -2.03, 22.95], [-9.53, -4.69, 24.14], [-5.16, 7.48, 24.4], [-7.48, 5.66, 24.47], [-6.88, -2.9, 24.64], [-9.28, 2.89, 6.51], [-5.02, 4.76, 6.66], [-7.74, 3.14, 6.99], [-7.04, 4.68, 6.93], [-7.06, 2.05, 8.11], [-7.53, 0.37, 8.3], [-5.01, 2.17, 8.28], [-9.26, 0.26, 8.48], [-6.77, 5.02, 9.73], [-7.46, 3.08, 9.93], [-5.04, 4.89, 9.91], [-9.57, 3.2, 10.11], [-9.57, 0.58, 11.33], [-5.04, 2.26, 11.52], [-7.46, 0.44, 11.54], [-6.77, 2.37, 11.72], [-9.25, 2.89, 12.95], [-4.98, 4.82, 13.13], [-7.53, 3.0, 13.14], [-7.08, 4.69, 13.33], [-7.08, 2.06, 14.55], [-7.53, 0.37, 14.75], [-4.98, 2.19, 14.76], [-9.25, 0.26, 14.94], [-6.77, 5.0, 16.17], [-7.46, 3.07, 16.35], [-5.04, 4.89, 16.36], [-9.57, 3.2, 16.56], [-9.57, 0.57, 17.78], [-5.04, 2.26, 17.97], [-7.46, 0.44, 17.99], [-6.77, 2.37, 18.16], [-9.25, 2.89, 19.4], [-4.99, 4.82, 19.56], [-7.53, 3.0, 19.59], [-7.08, 4.69, 19.78], [-7.09, 2.07, 21.02], [-7.53, 0.38, 21.23], [-4.98, 2.17, 21.15], [-9.26, 0.25, 21.35], [-6.8, 4.95, 22.62], [-7.54, 3.04, 22.88], [-5.07, 4.92, 22.79], [-9.63, 3.19, 22.98], [-9.53, 0.6, 24.12], [-5.11, 2.11, 24.04], [-7.53, 0.52, 24.66], [-6.57, 2.43, 24.76], [-7.57, 1.77, 39.66], [-5.58, -0.52, 38.55], [-3.6, 7.73, 38.3], [-5.58, 6.96, 36.27], [-3.59, -1.14, 36.35], [-3.59, 7.72, 34.29], [-5.58, -0.58, 34.1], [-7.57, 1.21, 32.72], [-3.6, 8.28, 31.37], [-5.63, -0.03, 31.15], [-3.63, 0.76, 29.21], [-5.51, -1.6, 29.06], [-5.44, -0.07, 27.06], [-3.25, 8.18, 26.56], [-5.58, 7.03, 39.66], [-3.59, 4.74, 38.55], [-1.61, 2.46, 38.3], [-3.59, 1.69, 36.27], [-1.6, 4.12, 36.35], [-1.6, 2.46, 34.29], [-3.59, 4.68, 34.1], [-5.58, 6.47, 32.72], [-1.58, 3.03, 31.37], [-3.54, 5.25, 31.15], [-1.55, 5.96, 29.06], [-3.59, 3.64, 29.11], [-3.69, 5.09, 27.09], [-1.64, 3.01, 26.83], [-3.59, 1.77, 39.66], [-1.6, -0.52, 38.55], [-9.57, 2.46, 38.3], [-1.6, 6.96, 36.27], [-9.56, 4.12, 36.35], [-9.56, 2.46, 34.29], [-1.6, -0.58, 34.1], [-3.59, 1.21, 32.72], [-9.56, 3.02, 31.35], [-1.62, -0.03, 31.18], [-9.58, -4.49, 29.21], [-1.69, 8.89, 29.06], [-1.68, 0.08, 27.23], [-9.64, 3.3, 26.88], [-1.6, 7.03, 39.66], [-9.56, -0.52, 38.55], [-7.58, -2.8, 38.3], [-9.56, -3.57, 36.27], [-7.57, -1.14, 36.35], [-7.57, -2.8, 34.29], [-9.56, -0.58, 34.1], [-1.6, 6.47, 32.72], [-7.57, -2.24, 31.36], [-9.55, -0.02, 31.12], [-7.56, 0.7, 29.05], [-9.49, -1.63, 29.07], [-9.51, -0.18, 26.94], [-7.27, -2.32, 26.7], [-9.56, -3.49, 39.66], [-7.57, 4.74, 38.55], [-5.59, 2.46, 38.3], [-7.57, 1.69, 36.27], [-5.58, 4.12, 36.35], [-5.58, 2.46, 34.29], [-7.57, 4.68, 34.1], [-9.56, -4.05, 32.72], [-5.57, 3.03, 31.36], [-7.55, 5.24, 31.18], [-5.53, 6.02, 29.17], [-7.6, 3.63, 29.1], [-7.58, 5.3, 27.24], [-5.82, 3.05, 26.83]], "largest_force_eV_per_A": 0.075}, "run_times": ["structure search with the learned potential PET-MAD and D3 (262 atoms): 1,326 s on 16 vCPUs (AMD EPYC).", "r²SCAN+rVV10 potentials and edges of a bulk crystal in our DFT code (16 atoms): 6 s on 16 vCPUs (AMD EPYC).", "HSE06 band edges of a bulk crystal in our DFT code (16 atoms): 16 s on 16 vCPUs (AMD EPYC).", "r²SCAN+rVV10 relaxation of a slab in our DFT code, 7 runs (70 to 262 atoms): 73 to 1,338 s each on 16 vCPUs (Intel Xeon).", "r²SCAN+rVV10 single point of a slab in our DFT code, 3 runs (262 atoms): 420 to 637 s each on 60 vCPUs (Intel Xeon).", "r²SCAN+rVV10 single point of a slab in our DFT code, 4 runs (70 to 192 atoms): 53 to 259 s each on 16 vCPUs (AMD EPYC, Intel Xeon)."]}